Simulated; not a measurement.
{"series": "The cleavage of 6H-SiC", "what_changes": "the plane", "about": "These values are gathered from the members' own records, and the series may have further members that aren't given here. A pair of members is compared in the methods that have both. The methods disagree on it if two put it in opposite orders, each by more than any stated margin, and it's otherwise too close to tell if one is within that margin. Signs are counted likewise. A percentage is null where the mean size is within the margin. Agreement between methods doesn't show that they're right.", "quantities": [{"quantity": "the lowest relaxed work of separation, in J/m²", "methods_and_checks": ["The work of separation is the energy to part the crystal at a cut, per unit area, and so is the sum of the two new faces' energies. The rigid one moves the two sides apart with no atom relaxed, and the traction is its slope with the opening. r²SCAN relaxed a member in VASP 6.6.1 (a patched build), and any other functional is a single point on its structures, strained to its own lattice but for HSE06 and r²SCAN+rVV10. On the cases calculated so far, the main method missed its check against published measurements, most of them taken from abstracts or at second hand: Griffith's toughness was off by 31% (0.18 MPa√m) at the median of 37 measured planes of brittle crystals, and too low in 25, and the order was right in 92% of the pairs whose measurements differ by over 30%. The plane of lowest toughness was one that is seen to cleave most readily in 36 of 47 crystals."], "members": [{"member": "(0 0 0 1)", "note": "The cut's two faces differ, and charge or a field can pass between them through so thin a slab. The work may then depend on its thickness.", "r2SCAN": 6.97, "PBEsol": 7.38, "r2SCAN+rVV10": 7.42, "HSE06": 7.2}, {"member": "(1 0 -1 0)", "note": "No wider cell was searched. From either of two starts, a single point for PBEsol's value kept under half the moments of the state that it repeats, so it may be another magnetic state's. HSE06 ended with another total moment than r²SCAN's, so its value may be another state's. The clean slab's relaxation reaches its held middle, whose bonds changed by up to 0.4% and whose forces reach 0.8 eV/Å. So a thicker slab may give a lower work.", "r2SCAN": 6.82, "PBEsol": 6.83, "r2SCAN+rVV10": 7.28, "HSE06": 6.84}], "agreement": {"margin": 0.03, "all methods": {"on_each_member's_sign": {"agree": 2, "disagree": 0}, "on_each_pair's_order": {"agree": 1, "disagree": 0}}, "PBEsol against r2SCAN": {"on_each_member's_sign": {"agree": 2, "disagree": 0}, "on_each_pair's_order": {"agree": 1, "disagree": 0}, "mean_difference": 0.21, "mean_absolute_difference_as_percent_of_the_mean_size": 3.0, "mean_absolute_difference_in_changes_between_members_as_percent_of_their_mean_size": 266.7}, "r2SCAN+rVV10 against r2SCAN": {"on_each_member's_sign": {"agree": 2, "disagree": 0}, "on_each_pair's_order": {"agree": 1, "disagree": 0}, "mean_difference": 0.455, "mean_absolute_difference_as_percent_of_the_mean_size": 6.6, "mean_absolute_difference_in_changes_between_members_as_percent_of_their_mean_size": 6.7}, "HSE06 against r2SCAN": {"on_each_member's_sign": {"agree": 2, "disagree": 0}, "on_each_pair's_order": {"agree": 1, "disagree": 0}, "mean_difference": 0.125, "mean_absolute_difference_as_percent_of_the_mean_size": 1.8, "mean_absolute_difference_in_changes_between_members_as_percent_of_their_mean_size": 140.0}}}, {"quantity": "the rigid work of separation, in J/m²", "methods_and_checks": ["The work of separation is the energy to part the crystal at a cut, per unit area, and so is the sum of the two new faces' energies. The rigid one moves the two sides apart with no atom relaxed, and the traction is its slope with the opening. r²SCAN relaxed a member in VASP 6.6.1 (a patched build), and any other functional is a single point on its structures, strained to its own lattice but for HSE06 and r²SCAN+rVV10. On the cases calculated so far, the main method missed its check against published measurements, most of them taken from abstracts or at second hand: Griffith's toughness was off by 31% (0.18 MPa√m) at the median of 37 measured planes of brittle crystals, and too low in 25, and the order was right in 92% of the pairs whose measurements differ by over 30%. The plane of lowest toughness was one that is seen to cleave most readily in 36 of 47 crystals."], "members": [{"member": "(0 0 0 1)", "note": "The cut's two faces differ, and charge or a field can pass between them through so thin a slab. The work may then depend on its thickness.", "r2SCAN": 7.48, "PBEsol": 7.88, "r2SCAN+rVV10": 7.94}, {"member": "(1 0 -1 0)", "note": "No wider cell was searched. From either of two starts, a single point for PBEsol's value kept under half the moments of the state that it repeats, so it may be another magnetic state's. HSE06 ended with another total moment than r²SCAN's, so its value may be another state's. The clean slab's relaxation reaches its held middle, whose bonds changed by up to 0.4% and whose forces reach 0.8 eV/Å. So a thicker slab may give a lower work.", "r2SCAN": 7.7, "PBEsol": 7.68, "r2SCAN+rVV10": 7.99}], "agreement": {"margin": 0.03, "all methods": {"on_each_member's_sign": {"agree": 2, "disagree": 0}, "on_each_pair's_order": {"agree": 0, "disagree": 1}}, "PBEsol against r2SCAN": {"on_each_member's_sign": {"agree": 2, "disagree": 0}, "on_each_pair's_order": {"agree": 0, "disagree": 1}, "mean_difference": 0.19, "mean_absolute_difference_as_percent_of_the_mean_size": 2.8, "mean_absolute_difference_in_changes_between_members_as_percent_of_their_mean_size": 190.9}, "r2SCAN+rVV10 against r2SCAN": {"on_each_member's_sign": {"agree": 2, "disagree": 0}, "on_each_pair's_order": {"agree": 1, "disagree": 0}, "mean_difference": 0.375, "mean_absolute_difference_as_percent_of_the_mean_size": 4.9, "mean_absolute_difference_in_changes_between_members_as_percent_of_their_mean_size": 77.3}}}, {"quantity": "the peak of the rigid traction, in GPa", "methods_and_checks": ["The work of separation is the energy to part the crystal at a cut, per unit area, and so is the sum of the two new faces' energies. The rigid one moves the two sides apart with no atom relaxed, and the traction is its slope with the opening. r²SCAN relaxed a member in VASP 6.6.1 (a patched build), and any other functional is a single point on its structures, strained to its own lattice but for HSE06 and r²SCAN+rVV10. On the cases calculated so far, the main method missed its check against published measurements, most of them taken from abstracts or at second hand: Griffith's toughness was off by 31% (0.18 MPa√m) at the median of 37 measured planes of brittle crystals, and too low in 25, and the order was right in 92% of the pairs whose measurements differ by over 30%. The plane of lowest toughness was one that is seen to cleave most readily in 36 of 47 crystals."], "members": [{"member": "(0 0 0 1)", "note": "The cut's two faces differ, and charge or a field can pass between them through so thin a slab. The work may then depend on its thickness.", "r2SCAN": 57.5, "PBEsol": 55.7, "r2SCAN+rVV10": 58.3}, {"member": "(1 0 -1 0)", "note": "No wider cell was searched. From either of two starts, a single point for PBEsol's value kept under half the moments of the state that it repeats, so it may be another magnetic state's. HSE06 ended with another total moment than r²SCAN's, so its value may be another state's. The clean slab's relaxation reaches its held middle, whose bonds changed by up to 0.4% and whose forces reach 0.8 eV/Å. So a thicker slab may give a lower work.", "r2SCAN": 57.2, "PBEsol": 55.4, "r2SCAN+rVV10": 58.1}], "agreement": {"margin": 0.3, "all methods": {"on_each_member's_sign": {"agree": 2, "disagree": 0}, "on_each_pair's_order": {"agree": 0, "disagree": 0, "too_close_to_tell": 1}}, "PBEsol against r2SCAN": {"on_each_member's_sign": {"agree": 2, "disagree": 0}, "on_each_pair's_order": {"agree": 0, "disagree": 0, "too_close_to_tell": 1}, "mean_difference": -1.8, "mean_absolute_difference_as_percent_of_the_mean_size": 3.1, "mean_absolute_difference_in_changes_between_members_as_percent_of_their_mean_size": null}, "r2SCAN+rVV10 against r2SCAN": {"on_each_member's_sign": {"agree": 2, "disagree": 0}, "on_each_pair's_order": {"agree": 0, "disagree": 0, "too_close_to_tell": 1}, "mean_difference": 0.85, "mean_absolute_difference_as_percent_of_the_mean_size": 1.5, "mean_absolute_difference_in_changes_between_members_as_percent_of_their_mean_size": null}}}, {"quantity": "Griffith's toughness at its least, in MPa√m", "methods_and_checks": ["The work of separation is the energy to part the crystal at a cut, per unit area, and so is the sum of the two new faces' energies. The rigid one moves the two sides apart with no atom relaxed, and the traction is its slope with the opening. r²SCAN relaxed a member in VASP 6.6.1 (a patched build), and any other functional is a single point on its structures, strained to its own lattice but for HSE06 and r²SCAN+rVV10. On the cases calculated so far, the main method missed its check against published measurements, most of them taken from abstracts or at second hand: Griffith's toughness was off by 31% (0.18 MPa√m) at the median of 37 measured planes of brittle crystals, and too low in 25, and the order was right in 92% of the pairs whose measurements differ by over 30%. The plane of lowest toughness was one that is seen to cleave most readily in 36 of 47 crystals."], "members": [{"member": "(0 0 0 1)", "note": "The cut's two faces differ, and charge or a field can pass between them through so thin a slab. The work may then depend on its thickness.", "r2SCAN": 1.87}, {"member": "(1 0 -1 0)", "note": "No wider cell was searched. From either of two starts, a single point for PBEsol's value kept under half the moments of the state that it repeats, so it may be another magnetic state's. HSE06 ended with another total moment than r²SCAN's, so its value may be another state's. The clean slab's relaxation reaches its held middle, whose bonds changed by up to 0.4% and whose forces reach 0.8 eV/Å. So a thicker slab may give a lower work.", "r2SCAN": 1.81}]}]}